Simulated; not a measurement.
{"series": "Wet etching of In(OH)₂(H₂O)–AsH₂ by OH⁻", "what_changes": "the number of explicit waters", "about": "These values are gathered from the members' own records, and the series may have further members that aren't given here. A pair of members is compared in the methods that have both. The methods disagree on it if two put it in opposite orders, each by more than any stated margin, and it's otherwise too close to tell if one is within that margin. Signs are counted likewise. A percentage is null where the mean size is within the margin. Agreement between methods doesn't show that they're right.", "quantities": [{"quantity": "the free-energy barrier at 25 °C, in kJ/mol, as the largest rise from the separate reactants, their complex or an intermediate", "methods_and_checks": ["Each cluster is a free molecule, whose name gives the bond that breaks after a dash, or as atoms 1 and 2 of its SMILES, and one step's rate isn't a film's etch rate. The functionals' values are def2-TZVPD single points by PySCF 2.15.1, in SMD water unless another continuum is named, on B3LYP-D4's structures, which a learned potential proposed, and with B3LYP-D4's vibrations. Any CCSD(T) is Psi4 1.11's DLPNO, with MP2's correction to the basis limit and ωB97M-V's solvation. The separate reactants are the cluster alone, and the etchant with its waters, each at 1 mol/L but for water, which is pure. Every method's barrier is along the path whose top is the lowest found by ωB97M-V, though it may start from a minimum beside that path, and every method's highest free energy is on that same path, which needn't be the lowest by the other methods. These calculations missed their check against measurements. ωB97M-V's barriers are 13 kJ/mol (17%) off on average for molecules in water, and order 49 of 53 clearly different pairs rightly, but its differences are about as far off as the measured ones are large. Against films' etch rates it's 27 kJ/mol (30%) off for Si, Ge and their compounds, and 44 (54%) too low for metals' oxides. It orders only 24 of 35 clear pairs of films rightly, and wrongly makes nitride faster than silica in dilute HF, and Ge slower than Si in H₂O₂.", "A metal starts with at most four neighbours here, fewer than it has in many solids, and so may react far more easily than its film. Its levels include its uptake of water, which is taken to be fast, so they aren't like for like with a nonmetal's. It can take up only the case's own few waters, which it shares with any second metal, so it may still have too few.", {"for": ["no further water molecules", "1 further water molecule"], "about": "The continuum alone hydrates a small ion too weakly, so with few waters the separate reactants lie too high, by tens of kJ/mol where there are none, and the levels above them are too low. The barrier can still be much higher, with so little water to carry a proton or hydrate the group that leaves."}, "Water's own path also runs in such a bath, so a barrier above water's doesn't mean that this etchant slows the step."], "members": [{"member": "no further water molecules", "note": "Hydrolysis.", "ωB97M-V": 104.8, "PBE0-D3(BJ)": 105.3, "r²SCAN-D4": 101.9, "LC-ωPBE-D3(BJ)": 103.4, "CCSD(T)": 106.9, "ωB97M-V in C-PCM": 104.7}, {"member": "1 further water molecule", "note": "Hydrolysis.", "ωB97M-V": 107.4, "PBE0-D3(BJ)": 113.9, "r²SCAN-D4": 104.9, "LC-ωPBE-D3(BJ)": 105.4, "CCSD(T)": 108.0, "ωB97M-V in C-PCM": 107.9}, {"member": "2 further water molecules", "note": "Hydrolysis. Its record lists a doubt.", "ωB97M-V": 111.7, "PBE0-D3(BJ)": 117.7, "r²SCAN-D4": 106.0, "LC-ωPBE-D3(BJ)": 109.3, "ωB97M-V in C-PCM": 110.0}, {"member": "3 further water molecules", "note": "Hydrolysis.", "ωB97M-V": 110.5, "PBE0-D3(BJ)": 115.8, "r²SCAN-D4": 99.4, "LC-ωPBE-D3(BJ)": 107.7, "CCSD(T)": 113.6, "ωB97M-V in C-PCM": 110.3}, {"member": "4 further water molecules", "note": "Hydrolysis.", "ωB97M-V": 109.1, "PBE0-D3(BJ)": 114.2, "r²SCAN-D4": 102.2, "LC-ωPBE-D3(BJ)": 105.1, "ωB97M-V in C-PCM": 108.6}, {"member": "6 further water molecules", "note": "Hydrolysis. Its record lists a doubt.", "ωB97M-V": 103.2, "PBE0-D3(BJ)": 108.7, "r²SCAN-D4": 98.5, "LC-ωPBE-D3(BJ)": 100.4, "ωB97M-V in C-PCM": 96.3}], "agreement": {"margin": 4.0, "all methods": {"on_each_member's_sign": {"agree": 6, "disagree": 0}, "on_each_pair's_order": {"agree": 3, "disagree": 1, "too_close_to_tell": 11}}, "PBE0-D3(BJ) against ωB97M-V": {"on_each_member's_sign": {"agree": 6, "disagree": 0}, "on_each_pair's_order": {"agree": 7, "disagree": 0, "too_close_to_tell": 8}, "mean_difference": 4.82, "mean_absolute_difference_as_percent_of_the_mean_size": 4.5, "mean_absolute_difference_in_changes_between_members_as_percent_of_their_mean_size": 53.7}, "r²SCAN-D4 against ωB97M-V": {"on_each_member's_sign": {"agree": 6, "disagree": 0}, "on_each_pair's_order": {"agree": 3, "disagree": 0, "too_close_to_tell": 12}, "mean_difference": -5.63, "mean_absolute_difference_as_percent_of_the_mean_size": 5.2, "mean_absolute_difference_in_changes_between_members_as_percent_of_their_mean_size": 91.4}, "LC-ωPBE-D3(BJ) against ωB97M-V": {"on_each_member's_sign": {"agree": 6, "disagree": 0}, "on_each_pair's_order": {"agree": 6, "disagree": 0, "too_close_to_tell": 9}, "mean_difference": -2.57, "mean_absolute_difference_as_percent_of_the_mean_size": 2.4, "mean_absolute_difference_in_changes_between_members_as_percent_of_their_mean_size": 25.8}, "ωB97M-V in C-PCM against ωB97M-V": {"on_each_member's_sign": {"agree": 6, "disagree": 0}, "on_each_pair's_order": {"agree": 6, "disagree": 0, "too_close_to_tell": 9}, "mean_difference": -1.48, "mean_absolute_difference_as_percent_of_the_mean_size": 1.5, "mean_absolute_difference_in_changes_between_members_as_percent_of_their_mean_size": 68.7}, "CCSD(T) against ωB97M-V": {"on_each_member's_sign": {"agree": 3, "disagree": 0}, "on_each_pair's_order": {"agree": 1, "disagree": 0, "too_close_to_tell": 2}, "mean_difference": 1.93, "mean_absolute_difference_as_percent_of_the_mean_size": 1.8, "mean_absolute_difference_in_changes_between_members_as_percent_of_their_mean_size": null}}}, {"quantity": "the path's highest free energy above the separate reactants at 25 °C, in kJ/mol", "methods_and_checks": ["Each cluster is a free molecule, whose name gives the bond that breaks after a dash, or as atoms 1 and 2 of its SMILES, and one step's rate isn't a film's etch rate. The functionals' values are def2-TZVPD single points by PySCF 2.15.1, in SMD water unless another continuum is named, on B3LYP-D4's structures, which a learned potential proposed, and with B3LYP-D4's vibrations. Any CCSD(T) is Psi4 1.11's DLPNO, with MP2's correction to the basis limit and ωB97M-V's solvation. The separate reactants are the cluster alone, and the etchant with its waters, each at 1 mol/L but for water, which is pure. Every method's barrier is along the path whose top is the lowest found by ωB97M-V, though it may start from a minimum beside that path, and every method's highest free energy is on that same path, which needn't be the lowest by the other methods. These calculations missed their check against measurements. ωB97M-V's barriers are 13 kJ/mol (17%) off on average for molecules in water, and order 49 of 53 clearly different pairs rightly, but its differences are about as far off as the measured ones are large. Against films' etch rates it's 27 kJ/mol (30%) off for Si, Ge and their compounds, and 44 (54%) too low for metals' oxides. It orders only 24 of 35 clear pairs of films rightly, and wrongly makes nitride faster than silica in dilute HF, and Ge slower than Si in H₂O₂.", "A metal starts with at most four neighbours here, fewer than it has in many solids, and so may react far more easily than its film. Its levels include its uptake of water, which is taken to be fast, so they aren't like for like with a nonmetal's. It can take up only the case's own few waters, which it shares with any second metal, so it may still have too few.", {"for": ["no further water molecules", "1 further water molecule"], "about": "The continuum alone hydrates a small ion too weakly, so with few waters the separate reactants lie too high, by tens of kJ/mol where there are none, and the levels above them are too low. The barrier can still be much higher, with so little water to carry a proton or hydrate the group that leaves."}, "Water's own path also runs in such a bath, so a barrier above water's doesn't mean that this etchant slows the step."], "members": [{"member": "no further water molecules", "ωB97M-V": 31.1, "PBE0-D3(BJ)": 28.0, "r²SCAN-D4": 19.7, "LC-ωPBE-D3(BJ)": 29.8, "CCSD(T)": 30.4, "ωB97M-V in C-PCM": -11.7}, {"member": "1 further water molecule", "ωB97M-V": 56.9, "PBE0-D3(BJ)": 62.3, "r²SCAN-D4": 48.6, "LC-ωPBE-D3(BJ)": 57.6, "CCSD(T)": 54.5, "ωB97M-V in C-PCM": 23.7}, {"member": "2 further water molecules", "ωB97M-V": 67.5, "PBE0-D3(BJ)": 70.9, "r²SCAN-D4": 56.9, "LC-ωPBE-D3(BJ)": 66.7, "ωB97M-V in C-PCM": 36.4}, {"member": "3 further water molecules", "ωB97M-V": 74.5, "PBE0-D3(BJ)": 77.6, "r²SCAN-D4": 57.1, "LC-ωPBE-D3(BJ)": 75.0, "CCSD(T)": 76.7, "ωB97M-V in C-PCM": 50.0}, {"member": "4 further water molecules", "ωB97M-V": 74.4, "PBE0-D3(BJ)": 74.0, "r²SCAN-D4": 60.8, "LC-ωPBE-D3(BJ)": 73.6, "ωB97M-V in C-PCM": 44.9}, {"member": "6 further water molecules", "ωB97M-V": 64.4, "PBE0-D3(BJ)": 64.7, "r²SCAN-D4": 51.9, "LC-ωPBE-D3(BJ)": 64.9, "ωB97M-V in C-PCM": 33.6}], "agreement": {"margin": 4.0, "all methods": {"on_each_member's_sign": {"agree": 5, "disagree": 1}, "on_each_pair's_order": {"agree": 10, "disagree": 0, "too_close_to_tell": 5}}, "PBE0-D3(BJ) against ωB97M-V": {"on_each_member's_sign": {"agree": 6, "disagree": 0}, "on_each_pair's_order": {"agree": 11, "disagree": 0, "too_close_to_tell": 4}, "mean_difference": 1.45, "mean_absolute_difference_as_percent_of_the_mean_size": 4.3, "mean_absolute_difference_in_changes_between_members_as_percent_of_their_mean_size": 20.8}, "r²SCAN-D4 against ωB97M-V": {"on_each_member's_sign": {"agree": 6, "disagree": 0}, "on_each_pair's_order": {"agree": 10, "disagree": 0, "too_close_to_tell": 5}, "mean_difference": -12.3, "mean_absolute_difference_as_percent_of_the_mean_size": 20.0, "mean_absolute_difference_in_changes_between_members_as_percent_of_their_mean_size": 20.4}, "LC-ωPBE-D3(BJ) against ωB97M-V": {"on_each_member's_sign": {"agree": 6, "disagree": 0}, "on_each_pair's_order": {"agree": 13, "disagree": 0, "too_close_to_tell": 2}, "mean_difference": -0.2, "mean_absolute_difference_as_percent_of_the_mean_size": 1.2, "mean_absolute_difference_in_changes_between_members_as_percent_of_their_mean_size": 5.6}, "ωB97M-V in C-PCM against ωB97M-V": {"on_each_member's_sign": {"agree": 5, "disagree": 1}, "on_each_pair's_order": {"agree": 13, "disagree": 0, "too_close_to_tell": 2}, "mean_difference": -32.0, "mean_absolute_difference_as_percent_of_the_mean_size": 52.0, "mean_absolute_difference_in_changes_between_members_as_percent_of_their_mean_size": 37.7}, "CCSD(T) against ωB97M-V": {"on_each_member's_sign": {"agree": 3, "disagree": 0}, "on_each_pair's_order": {"agree": 3, "disagree": 0}, "mean_difference": -0.3, "mean_absolute_difference_as_percent_of_the_mean_size": 3.3, "mean_absolute_difference_in_changes_between_members_as_percent_of_their_mean_size": 10.6}}}]}